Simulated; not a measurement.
{"material": "P6₃mc CdSe(0001)B on F-43m GaSb(111)A", "family": "junctions of semiconductors and insulators", "design": {"substrate": "GaSb", "film": "CdSe", "fit": 1}, "method": "One abrupt interface between two stoichiometric slabs in vacuum, at 0 K, with the film strained to the substrate. Indices are on the axes of each space group's standard setting. Each crystal was relaxed beforehand in r²SCAN+rVV10 in VASP. The learned potential PET-MAD ranked its faces and endings, and with D3 chose the arrangement, and but for magnetic metals and some other magnets set the film's thinning and inner displacements and each slab's far face, which DFT holds as they are. r²SCAN+rVV10 in our DFT code (PAW, 480 eV, dipole correction) relaxed up to 6 Å on each side of the interface, and the same atoms of each slab alone, for up to three pairs of endings. The values are those of the pair with the highest work of separation less the cost of its two cuts, which is the potential's less what the bare slabs gain in DFT. Band edges are those of the unstrained bulk crystals in HSE06, plus any spin–orbit shift from r²SCAN in VASP, lined up by the atoms' potentials in each slab's middle, and followed to the interface along any field there.", "check_against_measurements": {"summary": "The valence offsets were compared with published measurements on 103 pairs, whatever face was measured, and the conduction offsets on 40, many of them derived from measured gaps. They were 0.91 and 0.93 eV off (root mean square). Half of the valence offsets were within 0.38 eV, but 19 missed by over 1 eV, and the worst by 3.9 eV. Sorted afterwards, those with a face that is said to be made neutral by a partly filled plane, or with a warning of a field, did no better than predicting no change, and those with a gap of over 6 eV were about 1.2 eV off. The work and the dipole are unchecked. About a fifth of the library was added after this comparison: most of its magnets, ordered alloys and semimetals, every crystal of over 24 atoms, and those with Pr, Nd or a noble gas.", "properties": {"valence offset": {"bar": "missed, with a mean error in a change of 0.92 eV, against a bar of 0.35 and 1.76 for predicting no change", "least_change_taken_as_resolved": "0.95 eV"}, "conduction offset": {"bar": "missed, with a mean error in a change of 0.70 eV, against a bar of 0.35 and 1.42 for predicting no change", "least_change_taken_as_resolved": "0.95 eV"}}}, "known_limit": "Our DFT code often warns that a k-mesh, which is shifted off Γ, lacks the crystal's symmetry. For 107 bulk crystals with that warning, the HSE06 gaps were within 0.1 eV of VASP's. Its effect on the slabs is untested.", "warnings": ["Nothing tests how far the two crystals would react in time, or whether this interface could be grown. Other faces, endings or oxygen contents can give very different values."], "caution": "Some of these results are doubtful; see the notes after them.", "substrate": {"formula": "GaSb", "space_group": "F-43m", "lattice_lengths_A": [6.11, 6.11, 6.11], "face": "(111)A", "cells_in_the_ending": 4, "outer_planes_before_relaxing": "Ga₃, Sb₄ at 0.9 Å", "on_the_relaxed_bare_face": "each element's outermost atom lies at a depth of 0.0 Å for Ga and 0.0 Å for Sb", "hse06_gap_eV": 0.61, "r2scan_rvv10_gap_without_spin_orbit_coupling_eV": 0.49, "spin_orbit_coupling_included": true, "bare_ionisation_energy_eV": 4.17, "bare_electron_affinity_eV": 3.56}, "film": {"formula": "CdSe", "space_group": "P6_3mc", "lattice_lengths_A": [4.328, 4.328, 7.049], "face": "(0001)B", "cells_in_the_ending": 4, "outer_planes_before_relaxing": "Cd, Se₄ at 2.7 Å", "on_the_relaxed_bare_face": "each element's outermost atom lies at a depth of 0.0 Å for Cd and 0.8 Å for Se", "note": "The lattice lengths are the unstrained crystal's, and the bare levels the strained film's.", "hse06_gap_eV": 1.46, "r2scan_rvv10_gap_without_spin_orbit_coupling_eV": 1.08, "spin_orbit_coupling_included": true, "bare_ionisation_energy_eV": 5.67, "bare_electron_affinity_eV": 4.22}, "fit": "4 cells of CdSe(0001)B on 4 of GaSb(111)A, with [11-20] along [10-1], in 64.7 Å² and 112 atoms; the film is strained by −0.2% and −0.2% in the plane and +0.2% along its normal", "values": {"valence_offset_eV": -1.62, "conduction_offset_eV": -0.78, "work_of_separation_J_per_m2": 1.23, "shortest_distance_across_A": 2.52, "interface_dipole_eV": -0.12, "alignment": "a broken gap (type III), with the lower conduction edge in CdSe and the higher valence edge in GaSb"}, "standard_errors": {"valence_offset_eV": 0.2, "conduction_offset_eV": 0.2, "interface_dipole_eV": 0.2}, "definitions": {"valence_offset_eV": "The film's valence edge less the substrate's.", "conduction_offset_eV": "The film's conduction edge less the substrate's.", "work_of_separation_J_per_m2": "The energy to part the interface into two relaxed slabs, with the film still strained.", "shortest_distance_across_A": "The shortest distance between an atom of the substrate and one of the film.", "interface_dipole_eV": "How far joining raises the film's levels against the substrate's, from where a common vacuum level puts them.", "standard_errors": "Rough allowances for tied endings, a field in a slab, charge in r²SCAN's bands or a semimetal's gap on the k-mesh. They aren't statistical, and leave out the method's own error."}, "search": ["the learned potential PET-MAD, with D3's dispersion, relaxed 64 placings of 4 pairs of endings, and has a work of separation of 1.30 J/m² for this one", "GaSb(111)A is made neutral by a partly filled outer plane, and ends, before relaxing and in 4 cells of its face, in Ga₃, Sb₄ at 0.9 Å", "CdSe(0001)B is made neutral by a partly filled outer plane, and ends, before relaxing and in 4 cells of its face, in Cd, Se₄ at 2.7 Å"], "other_endings": ["in the same DFT with GaSb ending in Sb, Ga₄ at 2.6 Å and CdSe ending in Se₃, Cd₄ at 0.9 Å, which ranks 0.12 J/m² behind: valence offset −1.20 eV, conduction offset −0.36 eV, dipole +0.64 eV and work of separation 1.53 J/m², with a bare ionisation energy of 4.64 eV for GaSb, a bare ionisation energy of 6.48 eV for CdSe and Se–Ga nearest across (its joined cell's furthest atom, of Sb, moved 0.13 Å; less sure, for a field in a slab, charge in r²SCAN's own bands, states deep in a bare slab's gap and a rearranged bare slab)", "in the same DFT with GaSb ending in Sb, Ga₄ at 2.6 Å, which ranks 0.69 J/m² behind: valence offset −0.71 eV, conduction offset +0.13 eV, dipole +0.33 eV and work of separation 0.68 J/m², with a bare ionisation energy of 4.64 eV for GaSb and Cd–Ga nearest across (its joined cell's furthest atom, of Cd, moved 2.30 Å; less sure, for a field in a slab, a rearranged joined cell and a rearranged bare slab)"], "bonding": "shortest distance across 2.52 Å (Se–Ga, the film's atom first); contacts within 1.17 times their covalent radii and 0.7 Å of both atoms' shortest: Se–Ga 4.6 per nm² at 2.52–2.53 Å, Cd–Sb 4.6 per nm² at 2.70 Å", "structure": {"cell_A": [[8.64, 0.0, 0.0], [-4.32, 7.483, 0.0], [0.0, 0.0, 60.48]], "symbols": "Ga Sb Sb Sb Sb Ga Ga Ga Ga Sb Sb Sb Sb Ga Ga Ga Ga Sb Sb Sb Sb Ga Ga Ga Ga Sb Sb Sb Sb Ga Ga Ga Ga Sb Sb Sb Sb Ga Ga Ga Ga Sb Sb Sb Sb Ga Ga Ga Ga Sb Sb Sb Sb Ga Ga Ga Cd Cd Cd Se Se Se Se Cd Cd Cd Cd Se Se Se Se Cd Cd Cd Cd Se Se Se Se Cd Cd Cd Cd Se Se Se Se Cd Cd Cd Cd Se Se Se Se Cd Cd Cd Cd Se Se Se Se Cd Cd Cd Cd Se Se Se Se Cd", "substrate_atoms": 56, "positions_from_the_learned_potential_A": [[6.5, 1.23, 6.68], [2.17, 6.34, 8.06], [4.43, 2.43, 8.05], [-2.15, 6.23, 7.79], [-0.08, 2.44, 8.06], [-4.19, 7.41, 8.98], [-2.15, 3.88, 8.98], [-0.11, 7.41, 8.98], [2.17, 3.74, 8.63], [-4.31, 7.48, 11.62], [-2.16, 3.75, 11.62], [-0.01, 7.48, 11.62], [2.16, 3.74, 11.45], [2.16, 1.25, 12.45], [-0.0, 4.99, 12.45], [6.48, 1.25, 12.45], [4.32, 4.99, 12.45], [2.16, 1.25, 15.1], [-0.0, 4.99, 15.1], [6.48, 1.25, 15.1], [4.32, 4.99, 15.1], [4.32, 2.49, 15.98], [2.16, 6.24, 15.98], [0.0, 2.49, 15.98], [-2.16, 6.24, 15.98], [4.32, 2.49, 18.63], [2.16, 6.24, 18.63], [0.0, 2.49, 18.63], [-2.16, 6.24, 18.63], [-2.16, 3.74, 19.51], [-0.0, 0.0, 19.51], [2.16, 3.74, 19.51], [4.32, 0.0, 19.51], [-2.16, 3.74, 22.15], [-0.0, 0.0, 22.15], [2.16, 3.74, 22.15], [4.32, 0.0, 22.15], [-0.0, 4.99, 23.04], [2.16, 1.25, 23.04], [4.32, 4.99, 23.04], [6.48, 1.25, 23.04], [-0.02, 5.0, 25.65], [2.14, 1.25, 25.68], [4.31, 5.0, 25.68], [6.46, 1.25, 25.68], [2.13, 6.23, 26.56], [4.3, 2.5, 26.57], [-2.17, 6.24, 26.56], [-0.02, 2.52, 26.56], [2.11, 6.24, 29.19], [4.29, 2.51, 29.22], [-2.17, 6.24, 29.18], [-0.03, 2.53, 29.18], [-2.16, 3.77, 30.0], [-0.03, 7.46, 30.0], [2.1, 3.77, 30.0], [-0.23, 5.09, 53.8], [2.09, 1.08, 53.79], [4.43, 5.1, 53.8], [6.41, 3.48, 53.8], [4.48, 0.14, 53.8], [2.1, 3.76, 53.77], [8.34, 0.15, 53.79], [6.42, 3.7, 51.17], [4.31, 0.04, 51.17], [2.1, 3.76, 51.09], [8.54, 0.04, 51.16], [6.42, 1.26, 50.19], [-0.08, 5.01, 50.25], [2.1, 1.24, 50.25], [4.28, 5.01, 50.25], [6.42, 1.26, 47.59], [-0.06, 5.0, 47.59], [2.1, 1.26, 47.59], [4.26, 5.0, 47.59], [6.42, 3.76, 46.71], [4.26, 0.01, 46.71], [2.1, 3.76, 46.71], [8.58, 0.01, 46.71], [6.43, 3.76, 44.06], [4.27, 0.01, 44.06], [2.11, 3.76, 44.06], [8.59, 0.01, 44.06], [6.43, 1.26, 43.18], [-0.05, 5.0, 43.18], [2.11, 1.26, 43.18], [4.27, 5.0, 43.18], [6.42, 1.26, 40.53], [-0.06, 5.0, 40.53], [2.1, 1.26, 40.53], [4.26, 5.0, 40.53], [6.42, 3.76, 39.64], [4.26, 0.01, 39.64], [2.1, 3.76, 39.64], [8.58, 0.01, 39.64], [6.43, 3.76, 36.99], [4.27, 0.01, 36.99], [2.11, 3.76, 36.99], [8.59, 0.01, 36.99], [6.42, 1.27, 36.11], [-0.05, 5.0, 36.06], [2.12, 1.27, 36.11], [4.27, 4.99, 36.11], [6.41, 1.28, 33.49], [-0.04, 5.0, 33.44], [2.15, 1.28, 33.49], [4.28, 4.97, 33.49], [6.44, 3.75, 32.5], [4.28, 0.02, 32.5], [2.12, 3.75, 32.5], [8.6, 0.01, 32.8], [8.61, 0.02, 30.18]], "relaxed_positions_A": [[6.5, 1.23, 6.68], [2.17, 6.34, 8.06], [4.43, 2.43, 8.05], [-2.15, 6.23, 7.79], [-0.08, 2.44, 8.06], [-4.19, 7.41, 8.98], [-2.15, 3.88, 8.98], [-0.11, 7.41, 8.98], [2.17, 3.74, 8.63], [-4.31, 7.48, 11.62], [-2.16, 3.75, 11.62], [-0.01, 7.48, 11.62], [2.16, 3.74, 11.45], [2.16, 1.25, 12.45], [0.0, 4.99, 12.45], [6.48, 1.25, 12.45], [4.32, 4.99, 12.45], [2.16, 1.25, 15.1], [0.0, 4.99, 15.1], [6.48, 1.25, 15.1], [4.32, 4.99, 15.1], [4.32, 2.49, 15.98], [2.16, 6.24, 15.98], [0.0, 2.49, 15.98], [-2.16, 6.24, 15.98], [4.32, 2.49, 18.63], [2.16, 6.24, 18.63], [0.0, 2.49, 18.63], [-2.16, 6.24, 18.63], [-2.16, 3.74, 19.51], [0.0, 0.0, 19.51], [2.16, 3.74, 19.51], [4.32, 0.0, 19.51], [-2.16, 3.74, 22.15], [0.0, 0.0, 22.15], [2.16, 3.74, 22.15], [4.32, 0.0, 22.15], [0.0, 4.99, 23.04], [2.16, 1.25, 23.04], [4.32, 4.99, 23.04], [6.48, 1.25, 23.04], [-0.02, 5.0, 25.66], [2.14, 1.25, 25.69], [4.3, 5.0, 25.69], [6.47, 1.25, 25.69], [2.13, 6.23, 26.56], [4.3, 2.5, 26.57], [-2.16, 6.23, 26.56], [-0.02, 2.52, 26.56], [2.12, 6.24, 29.2], [4.29, 2.5, 29.23], [-2.18, 6.24, 29.2], [-0.03, 2.52, 29.2], [-2.15, 3.77, 29.98], [-0.03, 7.45, 29.98], [2.09, 3.78, 29.98], [-0.23, 5.09, 53.78], [2.09, 1.08, 53.78], [4.43, 5.11, 53.78], [6.42, 3.48, 53.78], [4.48, 0.14, 53.78], [2.1, 3.76, 53.75], [8.34, 0.15, 53.77], [6.42, 3.7, 51.15], [4.31, 0.04, 51.15], [2.1, 3.76, 51.07], [8.54, 0.05, 51.14], [6.42, 1.26, 50.17], [-0.08, 5.02, 50.24], [2.11, 1.25, 50.24], [4.28, 5.02, 50.23], [6.43, 1.26, 47.57], [-0.05, 5.01, 47.57], [2.11, 1.26, 47.57], [4.27, 5.01, 47.57], [6.43, 3.76, 46.69], [4.27, 0.02, 46.69], [2.11, 3.76, 46.69], [8.59, 0.02, 46.69], [6.43, 3.76, 44.04], [4.27, 0.02, 44.04], [2.11, 3.76, 44.04], [8.59, 0.02, 44.04], [6.43, 1.26, 43.16], [-0.05, 5.01, 43.16], [2.11, 1.26, 43.16], [4.27, 5.01, 43.16], [6.43, 1.26, 40.51], [-0.05, 5.01, 40.51], [2.11, 1.26, 40.51], [4.27, 5.01, 40.51], [6.43, 3.76, 39.62], [4.27, 0.02, 39.62], [2.11, 3.76, 39.62], [8.59, 0.02, 39.62], [6.43, 3.76, 36.97], [4.27, 0.02, 36.97], [2.11, 3.76, 36.97], [8.59, 0.02, 36.97], [6.42, 1.27, 36.11], [-0.05, 5.0, 36.07], [2.12, 1.27, 36.11], [4.27, 4.99, 36.11], [6.41, 1.28, 33.46], [-0.04, 5.0, 33.41], [2.16, 1.28, 33.46], [4.28, 4.96, 33.46], [6.44, 3.76, 32.5], [4.28, 0.01, 32.5], [2.12, 3.76, 32.5], [8.6, 0.01, 32.84], [8.61, 0.01, 30.21]], "largest_force_eV_per_A": 0.045}, "notes_on_the_results": {"warnings": ["The slab of GaSb carries a field, by which its levels are put 0.13 eV lower at the interface than in its middle. The values are less sure for that.", "Alone, the slab of GaSb has states deep in its gap, as a face that isn't fully reconstructed does. Its bare levels, the dipole and the work may therefore be far from a real surface's, and so may the line-up where the crystals hardly bond.", "The slab of CdSe carries a field, by which its levels are put 0.15 eV lower at the interface than in its middle. The values are less sure for that.", "CdSe's bare levels, and so the dipole, are those of its partly filled plane, and may be far from a real surface's. So may the line-up, where the crystals hardly bond.", "In r²SCAN's narrower gaps the two crystals' bands overlap, so charge that passes between them may make the offsets too small.", "Alone, the slab of CdSe has rearranged, moving an atom of Cd by 3.0 Å. Its bare levels are that slab's, and the work is measured against it."]}, "run_times": ["structure search with the learned potential PET-MAD and D3 (112 atoms): 374 s on 16 vCPUs (AMD EPYC).", "r²SCAN+rVV10 potentials and edges of a bulk crystal in our DFT code, 2 runs (2 to 4 atoms): 4 to 6 s each on 16 vCPUs (AMD EPYC).", "HSE06 band edges of a bulk crystal in our DFT code, 2 runs (2 to 4 atoms): 8 to 26 s each on 16 vCPUs (AMD EPYC, Intel Xeon).", "r²SCAN+rVV10 relaxation of a slab in our DFT code, 7 runs (56 to 112 atoms): 82 to 281 s each on 16 vCPUs (AMD EPYC).", "r²SCAN+rVV10 single point of a slab in our DFT code, 7 runs (56 to 112 atoms): 87 to 674 s each on 16 vCPUs (AMD EPYC, Intel Xeon)."]}